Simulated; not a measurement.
{"title": "Ordered monolayers of R–CH=CH₂ (R = dodecyl) on Ge(100)-(2×1), with one H on each dimer atom", "method": "Plane-wave PAW DFT in VASP 6.6.1, at 0 K with no vibrations. rev-vdW-DF2 relaxed the structures, and r²SCAN+rVV10, optB88-vdW and BEEF-vdW are single points on those. The three vdW-DFs use VASP's recommended PAW datasets at 500 eV, and r²SCAN+rVV10 harder ones at 600 eV. The single points have real-space projectors, a dipole correction and on a metal a finer mesh of k-points than the relaxations. Smearing is Gaussian, of 0.15 eV on a metal and otherwise 0.03, and energies are extrapolated to none. At each density, rigid molecules with extended chains were packed from random starts, the learned potential PET-MAD-S with D3 relaxed and varied the best of those, and DFT relaxed the lowest few. The free molecule is the lowest of up to four conformers, with its chain extended.", "known_errors": "This kind of calculation missed our marks against measured monolayers, each of which was compared at its measured density, or else at the one with the lowest energy per molecule. For 33 layers the change of work function was off by 0.5 to 0.6 eV (69 to 87%, by the functional), mostly too negative, which is about as poor as guessing one value. Only 8 of those were measured from a clean face, and there rev-vdW-DF2 was off by 0.4 eV (56%). The tilts of 22 were off by 23° (109%), mostly too large. The thicknesses of 13 were off by 18%, and the densities of 18 by 19%, both mostly too small. The energies are unchecked. A second, harder search of 55 random layers found a packing over 0.1 eV lower for 3 of them, by up to 0.3 eV (16%). It moved their changes of work function, which depend strongly on the packing, by about 0.14 eV (12%) on average, and by up to 1.6 eV. Finer k-points moved 16 layers' energies by at most 0.02 eV (0.3% on average). The layer is a perfect crystal with at most three molecules in its cell, on a flat face. So small a cell can space the heads unevenly, which overstates a layer's crowding. A real layer has disordered chains, domains and pinholes, and may rebuild the face, as thiolates do on Cu, Ag and Au by binding adatoms. The search started from the stated form of the head, with acidic protons free to move, so another form may be lower. No barrier to forming the layer, or to its falling apart, was calculated. The energies leave out the entropy that a gas loses on binding, and any solvent, so they don't by themselves say which density forms. ", "face": {"name": "Ge(100)-(2×1), with one H on each dimer atom", "made": "The slab was cut from the bulk crystal, with 7 atomic layers and an H-capped back. The lowest 2 layers and their H are held. It keeps the lattice constants of r²SCAN+rVV10, and was relaxed again in each layer's own cell."}, "molecule": {"formula": "C₁₄H₂₈", "smiles": "C=CCCCCCCCCCCCC", "R": "dodecyl"}, "equation": "Ge–H* + R–CH=CH₂ → Ge–CH₂CH₂R*", "notation": "* marks what is on the face, and a negative energy is downhill from the clean face and the gas. A tilt is from the face's normal, and the thickness runs from the clean face's highest atom to each molecule's highest, both other than H, and is averaged over the cell's molecules. The change of work function is that of the vacuum level over the face, against that under the slab. It leaves out band bending.", "layers": [{"molecules_per_nm²": 3.13, "area_per_molecule_Å²": 32.0, "molecules_in_the_cell": 1, "k_points": "2×4", "energy_of_the_equation_per_molecule_eV": {"rev-vdW-DF2": -2.32, "r²SCAN+rVV10": -2.45, "optB88-vdW": -2.76, "BEEF-vdW": -1.85}, "energy_per_area_in_rev-vdW-DF2_eV_per_nm²": -7.2, "change_of_work_function_eV": {"rev-vdW-DF2": -0.68, "r²SCAN+rVV10": -0.68, "optB88-vdW": -0.69, "BEEF-vdW": -0.7}, "tilt_of_each_tail_degrees": [58], "thickness_Å": 10.4, "gauche_bonds_within_the_cell's_tails": 0, "each_molecule's_bonds_to_the_face_Å": ["C–Ge 2.01"], "packings_relaxed_with_the_potential": 80, "DFT's_other_packings_above_it_eV_per_molecule": [0.19, 0.23]}], "structure_of_one_layer": {"molecules_per_nm²": 3.13, "cell_Å": [[5.657, -5.657, 0.0], [2.828, 2.828, 0.0], [0.0, 0.0, 48.0]], "atoms_Å": ["Ge 2.83 0.00 1.94 held", "H 1.98 -0.85 1.01 held", "H 3.68 0.85 1.01 held", "Ge 5.66 -2.83 1.94 held", "H 4.81 -3.67 1.00 held", "H 6.50 -1.98 1.00 held", "Ge 4.24 -1.41 3.35 held", "Ge 1.41 1.41 3.35 held", "Ge 2.85 -2.85 4.80", "Ge 5.64 -5.64 4.81", "Ge 4.24 -4.24 6.32", "Ge 1.42 -1.42 6.18", "Ge 5.65 -2.82 7.82", "Ge 2.84 -0.02 7.58", "Ge 1.50 1.36 9.13", "Ge 4.17 -1.35 9.19", "Ge 0.56 -0.52 10.42", "H 3.04 2.70 11.88", "Ge 5.12 0.52 10.51", "C 5.36 -0.04 12.42", "C 6.14 -1.34 12.57", "C 6.11 -1.95 13.97", "C 6.93 -3.24 14.06", "C 6.88 -3.96 15.40", "C 7.72 -5.24 15.40", "C 7.72 -5.97 16.74", "C 8.55 -7.26 16.74", "C 8.57 -7.96 18.10", "C 9.37 -9.26 18.11", "C 9.42 -9.93 19.48", "C 10.21 -11.24 19.49", "C 10.27 -11.92 20.86", "C 11.03 -13.24 20.84", "H 5.84 0.79 12.98", "H 4.33 -0.14 12.82", "H 5.75 -2.09 11.85", "H 7.20 -1.17 12.27", "H 6.49 -1.21 14.71", "H 5.06 -2.15 14.26", "H 6.59 -3.93 13.26", "H 7.98 -3.01 13.82", "H 7.24 -3.29 16.20", "H 5.83 -4.21 15.66", "H 8.76 -5.00 15.11", "H 7.34 -5.93 14.61", "H 8.10 -5.29 17.52", "H 6.68 -6.21 17.03", "H 9.59 -7.02 16.44", "H 8.16 -7.95 15.97", "H 7.52 -8.18 18.41", "H 8.97 -7.27 18.86", "H 8.95 -9.96 17.37", "H 10.41 -9.05 17.77", "H 9.85 -9.23 20.22", "H 8.38 -10.13 19.83", "H 9.76 -11.94 18.76", "H 11.24 -11.05 19.13", "H 9.25 -12.08 21.23", "H 10.75 -11.23 21.58", "H 11.03 -13.74 21.83", "H 10.58 -13.94 20.12", "H 12.08 -13.10 20.54"]}, "run_times": ["rev-vdW-DF2 relaxation of a molecule in VASP, with the learned potential PET-MAD-S choosing the steps, 2 runs (42 atoms): 369 to 515 s each on 32 vCPUs (AMD EPYC).", "single points of a molecule in VASP, in rev-vdW-DF2, optB88-vdW, BEEF-vdW (42 atoms): 471 s on 32 vCPUs (AMD EPYC).", "single points of a molecule in VASP, in r²SCAN+rVV10 (42 atoms): 364 s on 32 vCPUs (AMD EPYC).", "search over packings with the learned potential PET-MAD-S and D3 (62 atoms): 241 s on 16 vCPUs (AMD EPYC).", "rev-vdW-DF2 relaxation in VASP, with the learned potential PET-MAD-S choosing the steps, 4 runs (62 atoms): 554 to 4,540 s each on 32 vCPUs (AMD EPYC, Intel Xeon).", "rev-vdW-DF2 relaxation in VASP, with the learned potential PET-MAD-S choosing the steps, 2 runs (20 atoms): 488 to 537 s each on 16 vCPUs (AMD EPYC).", "single points in VASP, in rev-vdW-DF2, optB88-vdW, BEEF-vdW (62 atoms): 1,593 s on 32 vCPUs (AMD EPYC).", "single points in VASP, in r²SCAN+rVV10, 2 runs (20 to 62 atoms): 659 to 828 s each on 32 vCPUs (AMD EPYC).", "single points in VASP, in rev-vdW-DF2, with spin (62 atoms): 419 s on 32 vCPUs (AMD EPYC).", "single points in VASP, in rev-vdW-DF2, optB88-vdW, BEEF-vdW (20 atoms): 1,617 s on 16 vCPUs (Intel Xeon)."]}